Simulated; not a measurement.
{"series": "Reactions of WH2Br3 in the gas: exchange at W–Br", "what_changes": "the other molecule", "about": "These values are gathered from the members' own records, and the series may have further members that aren't given here. A pair of members is compared in the methods that have both. The methods disagree on it if two put it in opposite orders, each by more than any stated margin, and it's otherwise too close to tell if one is within that margin. Signs are counted likewise. A percentage is null where the mean size is within the margin. Agreement between methods doesn't show that they're right.", "quantities": [{"quantity": "the reaction's enthalpy at 298 K, in kJ/mol", "methods_and_checks": ["Single points in def2-TZVPD in PySCF, on ωB97X-D3(BJ) structures (or in a few cases ωB97X-V's) that the learned potential OrbMol-v2 proposed, with harmonic thermal terms. Each is one reaction of free molecules in the gas, which was listed by rule, and the pair may react faster in another way. Against measurements on small molecules, ωB97M-V missed three of our five marks. Its reaction enthalpies are off by 7 kJ/mol on average (8%) in 27 cases with no transition metal, which passed, and by 20 (24%) in 14 with one, which missed. Its 16 rates of abstraction are off threefold on average, which passed. Its 12 other rates are off twentyfold, and their changes between like cases by 106%, which missed. The worst are its only two of transition metals: Ti(NMe2)4 with NH3 is ten million times too slow, for no known reason, and Fe(CO)4 with H2, which changes spin, 20,000 times too fast. Its 20 activation energies are off by 7 kJ/mol (42%), which missed. In that order CCSD(T), which lacks that Ti case, is off by 6%, 16%, elevenfold, eightfold and 21%. Four more cases have no calculated rate. Nearly all the rates are of silanes and germanes, and none is of Mo, W, Ru, Rh or Ir, nor of an exchange between centres, a silylation, an addition to an oxo or a transfer of O."], "members": [{"member": "WH2Br3 + AlH3 → WH3Br2 + AlH2Br", "note": "Its own record has doubts.", "ωB97M-V": -50.1, "PW6B95-D3(BJ)": -40.8, "PBE0-D3(BJ)": -43.1, "r²SCAN-D4": -43.7}, {"member": "WH2Br3 + BH3 → WH3Br2 + BH2Br", "note": "Its own record has doubts.", "ωB97M-V": 23.2, "PW6B95-D3(BJ)": 30.1, "PBE0-D3(BJ)": 26.4, "r²SCAN-D4": 28.3}, {"member": "WH2Br3 + H2 → WH3Br2 + HBr", "note": "Its own record has doubts.", "ωB97M-V": 98.7, "PW6B95-D3(BJ)": 111.3, "PBE0-D3(BJ)": 106.5, "r²SCAN-D4": 113.2}, {"member": "WH2Br3 + SiH4 → WH3Br2 + SiH3Br", "note": "Its own record has doubts.", "ωB97M-V": 27.6, "PW6B95-D3(BJ)": 37.9, "PBE0-D3(BJ)": 34.6, "r²SCAN-D4": 37.6}], "agreement": {"margin": 4.0, "all methods": {"on_each_member's_sign": {"agree": 4, "disagree": 0}, "on_each_pair's_order": {"agree": 6, "disagree": 0}}, "PW6B95-D3(BJ) against ωB97M-V": {"on_each_member's_sign": {"agree": 4, "disagree": 0}, "on_each_pair's_order": {"agree": 6, "disagree": 0}, "mean_difference": 9.77, "mean_absolute_difference_as_percent_of_the_mean_size": 19.6, "mean_absolute_difference_in_changes_between_members_as_percent_of_their_mean_size": 4.0}, "PBE0-D3(BJ) against ωB97M-V": {"on_each_member's_sign": {"agree": 4, "disagree": 0}, "on_each_pair's_order": {"agree": 6, "disagree": 0}, "mean_difference": 6.25, "mean_absolute_difference_as_percent_of_the_mean_size": 12.5, "mean_absolute_difference_in_changes_between_members_as_percent_of_their_mean_size": 3.1}, "r²SCAN-D4 against ωB97M-V": {"on_each_member's_sign": {"agree": 4, "disagree": 0}, "on_each_pair's_order": {"agree": 6, "disagree": 0}, "mean_difference": 9.0, "mean_absolute_difference_as_percent_of_the_mean_size": 18.0, "mean_absolute_difference_in_changes_between_members_as_percent_of_their_mean_size": 7.1}}}, {"quantity": "the enthalpy of the fastest path's highest saddle over the free reactants at 298 K, in kJ/mol", "methods_and_checks": ["Single points in def2-TZVPD in PySCF, on ωB97X-D3(BJ) structures (or in a few cases ωB97X-V's) that the learned potential OrbMol-v2 proposed, with harmonic thermal terms. Each is one reaction of free molecules in the gas, which was listed by rule, and the pair may react faster in another way. Against measurements on small molecules, ωB97M-V missed three of our five marks. Its reaction enthalpies are off by 7 kJ/mol on average (8%) in 27 cases with no transition metal, which passed, and by 20 (24%) in 14 with one, which missed. Its 16 rates of abstraction are off threefold on average, which passed. Its 12 other rates are off twentyfold, and their changes between like cases by 106%, which missed. The worst are its only two of transition metals: Ti(NMe2)4 with NH3 is ten million times too slow, for no known reason, and Fe(CO)4 with H2, which changes spin, 20,000 times too fast. Its 20 activation energies are off by 7 kJ/mol (42%), which missed. In that order CCSD(T), which lacks that Ti case, is off by 6%, 16%, elevenfold, eightfold and 21%. Four more cases have no calculated rate. Nearly all the rates are of silanes and germanes, and none is of Mo, W, Ru, Rh or Ir, nor of an exchange between centres, a silylation, an addition to an oxo or a transfer of O."], "members": [{"member": "WH2Br3 + AlH3 → WH3Br2 + AlH2Br", "note": "Its own record has doubts.", "ωB97M-V": -101.8, "PW6B95-D3(BJ)": -113.1, "PBE0-D3(BJ)": -113.3, "r²SCAN-D4": -110.8}, {"member": "WH2Br3 + H2 → WH3Br2 + HBr", "note": "Its own record has doubts.", "ωB97M-V": 100.7, "PW6B95-D3(BJ)": 104.9, "PBE0-D3(BJ)": 96.6, "r²SCAN-D4": 102.3}, {"member": "WH2Br3 + SiH4 → WH3Br2 + SiH3Br", "note": "Its own record has doubts.", "ωB97M-V": 59.7, "PW6B95-D3(BJ)": 52.9, "PBE0-D3(BJ)": 50.1, "r²SCAN-D4": 60.7}], "agreement": {"margin": 4.0, "all methods": {"on_each_member's_sign": {"agree": 3, "disagree": 0}, "on_each_pair's_order": {"agree": 3, "disagree": 0}}, "PW6B95-D3(BJ) against ωB97M-V": {"on_each_member's_sign": {"agree": 3, "disagree": 0}, "on_each_pair's_order": {"agree": 3, "disagree": 0}, "mean_difference": -4.63, "mean_absolute_difference_as_percent_of_the_mean_size": 8.5, "mean_absolute_difference_in_changes_between_members_as_percent_of_their_mean_size": 7.7}, "PBE0-D3(BJ) against ωB97M-V": {"on_each_member's_sign": {"agree": 3, "disagree": 0}, "on_each_pair's_order": {"agree": 3, "disagree": 0}, "mean_difference": -8.4, "mean_absolute_difference_as_percent_of_the_mean_size": 9.6, "mean_absolute_difference_in_changes_between_members_as_percent_of_their_mean_size": 3.7}, "r²SCAN-D4 against ωB97M-V": {"on_each_member's_sign": {"agree": 3, "disagree": 0}, "on_each_pair's_order": {"agree": 3, "disagree": 0}, "mean_difference": -2.13, "mean_absolute_difference_as_percent_of_the_mean_size": 4.4, "mean_absolute_difference_in_changes_between_members_as_percent_of_their_mean_size": 5.2}}}]}